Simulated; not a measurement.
{"formula": "SrYSi3", "space_group": "Cmcm", "property": "plasma frequency and Fermi velocity", "method": {"name": "r²SCAN", "program": "The DFT code and BoltzTraP2 26.3.1", "known_error": "In our tests on 28 metals, its plasma frequencies missed the measured ones by 13% in the median and were mostly too high, most of all in the magnets Fe and FeSn, at 1.7 and 2.6 times the measured."}, "notes": ["BoltzTraP2 interpolated the bands from 2688 irreducible k-points. The sums over the Fermi surface are at 300 K, without spin–orbit coupling. The plasma frequency is Drude's, unscreened. All electrons are taken to have one mean free path λ, which isn't calculated. Correlations that make electrons heavier are left out."], "values": {"plasma_frequency_eV": 3.84, "rms_fermi_velocity_1e5_m_per_s": 4.93, "resistivity_times_mean_free_path_1e-16_ohm_m2": 18.1, "lowest_plasma_frequency_eV": 2.43, "highest_plasma_frequency_eV": 5.15, "resistivity_times_mean_free_path_along_best_axis_1e-16_ohm_m2": 11.2, "resistivity_times_mean_free_path_along_worst_axis_1e-16_ohm_m2": 37.6}, "structure": {"cell": {"a": 4.264, "b": 25.331, "c": 4.136}, "sites": [["Sr", "4c", 0, 0.2003, 0.25], ["Y", "4c", 0, 0.9341, 0.25], ["Si", "4c", 0, 0.3407, 0.25], ["Si", "4c", 0, 0.5204, 0.25], ["Si", "4c", 0, 0.6118, 0.25]], "relaxed_in": "r²SCAN", "starting_structure": "a guess, made by putting other elements into a known structure and scaling its cell"}, "ground_state": {"method": "r²SCAN", "program": "dft", "energy_above_hull_meV_per_atom": 109, "magnetic_order": "none"}, "notes_on_the_results": {"notes": ["The plasma frequency is 5.15 eV along c, 3.43 along a and 2.43 along b, with a root mean square of 3.84. On their own k-mesh, these sums have 0.52 states per eV and atom at the Fermi level.", "The resistivity times λ is 11.2 × 10⁻¹⁶ Ω m² along c, 20.0 along a and 37.6 along b, with a harmonic mean of 18.1."]}, "run_times": {"this_property": ["r²SCAN single point with band energies, 10 runs (10 atoms, 196 k-points): from 8 s (bands at 179 k-points) to 32 s (bands at 320 k-points) on 16 vCPUs, summing to 3.0 min.", "BoltzTraP2, band interpolation and Boltzmann transport, 5 runs (10 atoms, 5 bands): from 3 s (75 irreducible k-points) to 41 s (2,688 irreducible k-points) on 4 vCPUs (AMD EPYC), summing to 61 s.", "Together these used 52 vCPU-minutes."]}}